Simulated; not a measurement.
{"formula": "Fr2ReI6", "space_group": "Fm-3m", "property": "magnetic ground state among collinear orders", "method": {"name": "r²SCAN+rVV10", "program": "dft", "known_error": "On insulators without a U in our tests, it told rightly whether a magnet has a net moment or is an antiferromagnet in 124 of 135, missed measured ordered moments by 0.4 μB on average, and gave an order to 9 of 22 that really have none."}, "notes": ["The moments are spins alone, and a site's is that within a sphere whose radius is about 0.4 of its atom's shortest bond. That holds only a third to three quarters of a 4d or 5d ion's spin.", "The values with spin–orbit coupling rest on a further run, with no atom moved and the spins started along c. All the others leave it out.", "Nearly all the compounds of Fr from which the hull is built are copies of like elements' compounds, so a missing competing phase is likelier than usual.", "Without a U, the gap in r²SCAN+rVV10 of a compound with moments on an open d shell can be several times too narrow.", "With spin–orbit coupling a gap in r²SCAN+rVV10 is usually too narrow, so it needn't be nearer the real one than the gap without.", "The magnetic orders were compared without spin–orbit coupling, which is strong on Re, and can change which is lowest."], "caution": "Some of these results are doubtful; see the notes after them.", "structure": {"cell": {"a": 11.486}, "sites": [["Fr", "8c", 0.25, 0.25, 0.25], ["Re", "4a", 0, 0, 0], ["I", "24e", 0.2385, 0, 0]], "relaxed_in": "r²SCAN+rVV10", "starting_structure": "a guess, made by putting other elements into another crystal's structure, with its cell estimated from like compounds, by learned potentials and a fit to DFT's volumes"}, "values": {"magnetic_order": "antiferromagnetic", "kind_of_order_is_decided_in_this_method": true, "net_moment_μB_per_formula_unit": 0.0, "site_moments_μB": {"Re": [2.13, -2.13]}, "with_spin_orbit": {"sizes_of_spin_moments_μB": {"Re": 2.07}}, "without_it_on_the_same_k_points": {"sizes_of_spin_moments_μB": {"Re": 2.13}}, "list_of_orders": [{"order": "the ground state's order (spins opposed in 2/3 of the Re–Re pairs at 8.13 Å)", "energy_meV_per_magnetic_atom": -14.3}, {"order": "spins opposed in half of the Re–Re pairs at 8.13 Å", "energy_meV_per_magnetic_atom": -10.9}, {"order": "parallel spins", "energy_meV_per_magnetic_atom": 0}, {"order": "no moments", "energy_meV_per_magnetic_atom": 1220}]}, "ground_state": {"method": "r²SCAN+rVV10", "program": "dft", "energy_above_hull_meV_per_atom": 0}, "notes_on_the_results": {"notes": ["By their coarse meshes of k-points, the list's energies can be several meV off.", "Spins are opposed in 2/3 of the Re–Re pairs at 8.12 Å and in none at 11.49 Å. The spins form alternating (100) layers, 5.7 Å apart. With its spins parallel, the net moment is 3.00 μB per formula unit, which counts the spin outside the spheres too.", "This is the lowest state found from four collinear starts. The list's distances and energies, per Re, are from rougher runs with fewer k-points, on the structure relaxed from parallel spins. With the two compared states relaxed and with the full k-points, this state lies 14.5 meV per Re below parallel spins. In the list, the state at +1220 is a metal.", "The ground state's band edges weren't searched for again with spin–orbit coupling, so its gap with that may be too wide."]}}